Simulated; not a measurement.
{"formula": "CuF3", "space_group": "P6_322", "property": "refractive index and optical absorption", "method": {"name": "r²SCAN by independent particles, moved to HSE06's gap, without excitons, local fields, phonons or spin–orbit coupling", "program": "dft", "known_error": "We have no test on magnets, and in our tests on 54 other crystals with direct gaps over 1.2 eV, it missed the refractive index measured below the gap by 3% on average."}, "notes": ["The onsets share the error of HSE06's gap. In our tests on 44 magnetic insulators of 3d metals, HSE06 missed the measured gap, mostly an edge of absorption, by 0.7 eV on average, and was usually too wide.", "Coordinates of k are in the reciprocal axes of the conventional cell.", "The remaining notes are on the crystal's structure and ground state.", "r²SCAN can choose the wrong magnetic order, or give one to a crystal that really has none."], "caution": "Some of these results are doubtful; see the notes after them.", "values": {"refractive_index_at_long_wavelengths": 2.04, "electronic_permittivity": 4.16, "refractive_index_at_589_nm": 2.18, "refractive_index_at_589_nm_by_polarisation": {"across c": 2.15, "along c": 2.24}, "birefringence_at_long_wavelengths": 0.068, "birefringence_at_589_nm": 0.089, "abbe_number": 9.4, "onset_of_direct_absorption_at_1_per_μm_eV": 3.71, "onset_above_band_gap_eV": 0.15, "onset_of_direct_absorption_at_10_per_μm_eV": 3.82, "direct_absorption_at_589_nm_per_μm": 0, "efficiency_of_an_ideal_solar_cell_0.5_μm_thick_by_direct_absorption_percent": 0.5}, "structure": {"cell": {"a": 4.673, "c": 4.417}, "sites": [["Cu", "2c", "1/3", "2/3", 0.25], ["F", "6g", 0.6551, 0, 0]], "relaxed_in": "r²SCAN", "starting_structure": "a guess, made by putting other elements into another crystal's structure, and relaxing or resizing it with learned potentials"}, "ground_state": {"method": "r²SCAN", "program": "dft", "energy_above_hull_meV_per_atom": 21, "magnetic_order": "antiferromagnetic"}, "notes_on_the_results": {"notes": ["Every transition is moved up by 1.98 eV, which makes the least direct gap 3.69 eV, as in HSE06. The band gap in HSE06 is 3.56 eV, and without phonons nothing is absorbed between the two.", "The transition across r²SCAN's least direct gap, at a point near k = (0.33, 0.33, 0.27), is weak: its Kane energy 2|p|²/m is 0.04 eV, as a mean over polarisations (0.06 across c and 0.00 along c). No transition at that point up to 3.0 eV higher has a mean Kane energy of 1 eV.", "Some polarisation reaches 1 per μm at 3.70 eV, and at 3.80 eV all of them do, a spread of 0.10 eV. By axis, it is first reached at 3.70 eV across c and 3.80 eV along c.", "Up to 11 eV, the mean ε₂, smoothed by 0.1 eV, has peaks of 10 at 4.1 eV, 2.8 at 6.1 eV, 2.8 at 6.8 eV and 0.37 at 9.3 eV.", "The shift exceeds the gap that it corrects, so the strength of the absorption near the edge is uncertain. Where that absorption is strong, the index is uncertain too, even at long wavelengths. In a magnet one shift for all transitions is crude, and those within an ion's own shell, which colour many such crystals, are missing.", "The remaining notes are on the crystal's structure and ground state.", "The crystal lies 21 meV per atom above another structure of this formula, one from our own calculations in space group R-3c.", "Without a U, the gap in r²SCAN of a compound with moments on an open d shell can be several times too narrow."]}, "run_times": {"this_property": ["HSE06 single point with band energies (8 atoms, 5×5×5 k-mesh, bands at 10 k-points, spin-polarised): 33 s on 16 vCPUs (AMD EPYC).", "r²SCAN single point with independent-particle optics (8 atoms, 576 k-points, 61 bands, k·p interpolation between the k-points, spin-polarised): 55 s on 4 vCPUs (AMD EPYC).", "r²SCAN single point with independent-particle optics (8 atoms, 576 k-points, 1 k-point for the optics, 12 empty bands, spin-polarised): 46 s on 4 vCPUs (AMD EPYC).", "Together these used 16 vCPU-minutes."]}}